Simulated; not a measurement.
{"interface": "coincidence interface of Si-terminated CoSi2(111) with Ti(0001)", "series": ["Clean interfaces of Si-terminated CoSi2(111) with liners and caps", "Clean interfaces of conductors with Ti(0001)"], "method": "Plane-wave PAW r²SCAN in our DFT code, at 0 K, with a smooth cutoff centred on 510 eV. The cell is a superlattice of 153 atoms and 86 Å², with no vacuum. The wire, CoSi2, has its own lattice, and its partner is strained to fit. The atoms and the period were relaxed with 3×3 k-points in the plane and 0.25 eV of Gaussian smearing. The works are from single points with 4×4 k-points and 0.2 eV, extrapolated to no smearing, each with a search for lower electronic states, magnetic ones included. The superlattice's k-points are staggered along z on purpose, for which our DFT code can warn of an asymmetric mesh. A parted cell has 13 Å of vacuum and a dipole correction, and was shaken and relaxed, with the atoms at the superlattice's second interface held. No reconstruction of a bare face was searched for. r²SCAN+rVV10, PBEsol and RPBE are single points on those structures, scaled to their own volumes of CoSi2.", "search": "The learned potentials PET-MAD-XS and PET-MAD proposed forms of a slab, in three independent searches. They made 72 relaxations and 160 short anneals, over translations of one crystal and over the number of CoSi2 formula units at the interface. DFT's low forms then had 4 anneals of 20 ps on another learned potential. The orientation and the partner's termination were chosen, and not searched. The interface was kept sharp, so mixing and reaction weren't tried. The wire's termination was chosen too, and it kept its formula, though a real interface may be richer in one of its elements. r²SCAN relaxed 8 of the forms. The lowest (on the finer mesh, where several were close), or a more symmetric one within 0.03 eV of it, was closed into the superlattice, whose second interface is as cut. That was relaxed again when shaken. Nothing there was over 0.05 eV lower.", "known_errors": "On the same structures of nine interfaces with small repeats and no magnetic metal, two of them with compound wires, VASP's r²SCAN (with rVV10 for one), on other k-points, gave works of separation within 0.05 J/m², and within 1.4%, of our DFT code's. In 12 interfaces with elemental wires that were drawn at random, and in five on SiO2, further anneals of twice the length, from another seed, found no form over 0.05 eV lower. No conductor's thickness was tested. A real liner is often amorphous, off its formula, oxidised or mixed with the wire, and a small cell has no widely spaced misfit dislocations.", "lab_check": "This sort missed its lab check, of works of adhesion. Differences between pairs were off by 1.35 J/m², or 143% of their measured size. Ours was the weakest of the one to three interfaces that we calculated for a pair. Those are at 0 K, and their bare faces can be far more reactive than real ones, while most measurements were made hot.", "doubts": ["Some of these results are doubtful; see the notes after them."], "works": {"about": "The work of adhesion parts the two materials, and leaves a perfect face of CoSi2. It's also the work of separation. The last work parts the wire itself, and leaves its 21 nearest atoms in the cell on the partner, in the nearest minimum.", "work_of_adhesion_J_m2": {"r²SCAN": 4.07, "r²SCAN+rVV10": 4.55, "PBEsol": 4.35, "RPBE": 3.5}, "work_of_parting_within_the_wire_J_m2": {"r²SCAN": 3.36, "r²SCAN+rVV10": 3.85, "PBEsol": 3.47, "RPBE": 2.66}, "weaker_cut_by_the_works_of_separation_and_of_parting": {"within the wire": ["r²SCAN", "r²SCAN+rVV10", "PBEsol", "RPBE"]}}, "r²SCAN": {"surface_cells_of_wire_and_partner": [7, 12], "angle_between_their_shortest_lattice_vectors_deg": 10.9, "wire_strain_percent": 0, "partner_principal_strains_percent": [-2.2, -2.2], "wire_thickness_A": 15.2, "partner_thickness_A": 9.3, "wire_atoms_in_a_full_layer": 21, "wire_atoms_added_at_the_interface": 0, "wires_outer_layers": [{"atoms": 21, "spacing_from_the_partners_first_layer_A": 2.54}], "pairs_across_the_interface": {"Co-Ti": {"shortest_A": 2.64, "within_3.43_A": {"pairs_per_nm2": 22.2, "mean_A": 2.83}}, "Si-Ti": {"shortest_A": 2.46, "within_3.25_A": {"pairs_per_nm2": 37.4, "mean_A": 2.69}}}, "a_layer_of_the_wire": "It has 3 planes, over which its values are means. The outermost plane is 1.81 Å from the partner's first layer.", "layers": {"the wire's first layer": {"Co": {"atoms": 7, "hirshfeld_moment_muB": 0.03, "range_of_heights_A": 0.18}, "Si": {"atoms": 14, "hirshfeld_moment_muB": 0.01, "range_of_heights_A": 1.59}}, "the partner's first layer": {"Ti": {"atoms": 12, "hirshfeld_moment_muB": 0.17, "mean_size_of_those_moments_muB": 0.28, "range_of_heights_A": 1.52}}, "the wire's middle": {"Co": {"atoms": 7, "hirshfeld_moment_muB": 0.0}, "Si": {"atoms": 14, "hirshfeld_moment_muB": 0.0}}, "the partner's middle": {"Ti": {"atoms": 23, "hirshfeld_moment_muB": -0.07, "mean_size_of_those_moments_muB": 0.29}}}, "work_functions_of_the_bare_faces_eV": {"wire": 5.21, "partner, as strained": 4.1}, "sum_of_the_sizes_of_the_atoms_moments_muB": {"joined": 14.9, "parted between the materials": 30.2, "parted within the wire": 13.8}, "with_more_or_fewer_of_the_wires_atoms": {"about": "These are on the relaxations' mesh, with atoms taken from or given to bulk CoSi2. The search's slabs have only about 8 Å of the wire, with a free face, and could slide and rebuild.", "lowest_slab_found_by_atoms_added_eV": {"-3": 2.02, "0": 0.0, "+3": 1.64}}}, "structure": {"about": "The superlattice's repeat, relaxed in r²SCAN, in Å. The interface is at z = 12.27, with the wire below it, and x is the wire's [-101].", "cell": [[9.396, 3.255, 0.0], [-7.517, 6.51, 0.0], [0.0, 0.0, 24.549]], "atoms": ["Si 3.767 2.167 0.641", "Si 1.870 5.434 0.641", "Si 5.647 5.443 0.641", "Si -1.877 5.433 0.642", "Si -5.644 5.411 0.689", "Si 0.026 2.182 0.689", "Si -0.012 8.706 0.689", "Co 3.761 4.348 1.374", "Co -3.750 4.345 1.442", "Co 0.002 4.355 1.442", "Co -1.882 7.599 1.442", "Co 1.865 7.588 1.454", "Co 7.516 4.370 1.454", "Co 1.903 1.085 1.454", "Si 1.889 3.267 2.208", "Si 5.634 3.267 2.208", "Si 3.761 6.510 2.208", "Si 0.003 0.008 2.217", "Si -1.874 3.276 2.223", "Si -3.746 6.509 2.223", "Si -0.010 6.514 2.223", "Si 3.761 4.348 3.713", "Si -3.756 4.343 3.748", "Si 0.007 4.350 3.748", "Si -1.881 7.605 3.748", "Si 1.885 1.088 3.753", "Si 1.876 7.602 3.753", "Si 7.522 4.353 3.753", "Co 3.756 6.513 4.507", "Co 1.889 3.261 4.507", "Co 5.638 3.270 4.507", "Co 0.003 0.008 4.513", "Co -1.871 3.265 4.520", "Co -3.757 6.512 4.520", "Co -0.002 6.522 4.520", "Si 3.765 2.177 5.277", "Si 1.879 5.430 5.277", "Si 5.639 5.437 5.277", "Si -5.638 5.429 5.279", "Si 0.007 2.177 5.279", "Si 0.001 8.692 5.279", "Si -1.877 5.433 5.288", "Si 1.888 3.256 6.808", "Si 5.644 3.272 6.808", "Si 3.752 6.516 6.808", "Si 0.003 0.008 6.810", "Si -1.871 3.270 6.815", "Si -3.752 6.510 6.815", "Si -0.006 6.519 6.815", "Co -5.636 5.432 7.584", "Co 0.003 2.178 7.584", "Co 0.002 8.689 7.584", "Co 5.647 5.454 7.587", "Co 3.777 2.162 7.587", "Co 1.860 5.428 7.587", "Co -1.877 5.433 7.598", "Si 3.761 4.348 8.286", "Si 1.881 1.097 8.370", "Si 1.885 7.602 8.370", "Si 7.517 4.345 8.370", "Si -3.760 4.371 8.393", "Si -0.015 4.333 8.393", "Si -1.855 7.595 8.393", "Si -0.018 2.155 9.838", "Si 0.033 8.681 9.838", "Si -5.644 5.462 9.838", "Si 3.789 2.163 9.844", "Si 1.855 5.416 9.844", "Si 5.639 5.465 9.844", "Si -1.877 5.433 9.860", "Co 3.761 4.348 10.581", "Co 7.511 4.314 10.714", "Co 1.856 1.117 10.714", "Co 1.916 7.613 10.714", "Co -3.780 4.455 10.763", "Co -0.078 4.274 10.763", "Co -1.772 7.570 10.763", "Si 1.933 3.300 11.326", "Si 5.583 3.288 11.326", "Si 3.768 6.456 11.326", "Si -2.083 3.209 11.394", "Si -3.700 6.724 11.394", "Si 0.153 6.366 11.394", "Si 0.003 0.008 11.427", "Ti -5.425 5.443 12.589", "Ti -0.112 2.355 12.589", "Ti -0.094 8.500 12.589", "Ti -1.877 5.433 12.731", "Ti 3.761 4.348 13.225", "Ti 2.294 1.610 13.361", "Ti 2.124 6.988 13.361", "Ti 6.866 4.446 13.361", "Ti 4.919 1.764 13.413", "Ti 0.944 4.637 13.413", "Ti 5.420 6.642 13.413", "Ti 0.003 0.008 14.113", "Ti -1.868 3.819 15.183", "Ti -3.279 6.232 15.183", "Ti -0.483 6.248 15.183", "Ti 0.605 2.927 15.427", "Ti 6.569 2.325 15.427", "Ti 4.109 7.791 15.427", "Ti 3.294 2.821 15.551", "Ti 2.672 5.515 15.551", "Ti 5.317 4.707 15.551", "Ti 1.602 0.623 16.059", "Ti 1.615 8.080 16.059", "Ti 8.067 4.341 16.059", "Ti -2.772 8.081 17.459", "Ti 0.865 4.884 17.459", "Ti -3.723 3.333 17.459", "Ti -1.877 5.433 17.632", "Ti 3.761 4.348 17.907", "Ti -4.622 6.065 17.974", "Ti -1.051 2.739 17.974", "Ti 0.043 7.494 17.974", "Ti 1.910 2.238 18.193", "Ti 2.860 7.006 18.193", "Ti 6.514 3.800 18.193", "Ti 0.003 0.008 18.875", "Ti -2.582 3.976 19.993", "Ti -2.786 6.772 19.993", "Ti -0.262 5.551 19.993", "Ti 3.938 2.813 20.149", "Ti 2.344 4.962 20.149", "Ti 5.002 5.268 20.149", "Ti 0.181 2.940 20.342", "Ti -0.746 8.461 20.342", "Ti -5.064 4.898 20.342", "Ti 1.876 1.006 20.948", "Ti 1.810 7.652 20.948", "Ti 7.598 4.386 20.948", "Si 1.960 3.298 22.224", "Si 5.571 3.313 22.224", "Si 3.753 6.433 22.224", "Si -1.723 3.297 22.284", "Si -3.803 6.368 22.284", "Si -0.104 6.634 22.284", "Si 0.003 0.008 22.316", "Co 5.712 5.491 22.809", "Co 3.776 2.086 22.809", "Co 1.795 5.466 22.809", "Co -1.877 5.433 22.825", "Co -0.022 8.790 22.915", "Co -5.711 5.361 22.915", "Co 0.103 2.148 22.915", "Si 3.761 4.348 23.660", "Si -3.765 4.341 23.730", "Si 0.013 4.343 23.730", "Si -1.878 7.614 23.730", "Si 7.541 4.407 23.759", "Si 1.922 1.044 23.759", "Si 1.820 7.592 23.759"]}, "notes_on_the_results": {"doubts": ["Every layer of the partner has left its own lattice, by 0.51 Å or more, so the values are for that distorted crystal.", "The superlattice has an electronic state 0.18 eV below the one in which it was relaxed. The works take that state, with no new relaxation.", "For the superlattice our DFT code warned of lost_moment (in PBEsol and RPBE).", "For the parted cell our DFT code warned of lost_moment (in PBEsol and RPBE) and unconfirmed_state (in r²SCAN, r²SCAN+rVV10, PBEsol and RPBE).", "For the cell that is parted in the wire our DFT code warned of lost_moment (in PBEsol and RPBE) and unconfirmed_state (in r²SCAN and r²SCAN+rVV10)."]}, "run_times": ["search for the interface's forms with the learned potentials PET-MAD-XS and PET-MAD, 3 runs (111 atoms): 831 to 1,093 s each on 16 vCPUs (AMD EPYC).", "r²SCAN relaxation of a bulk crystal, in our DFT code, 2 runs (2 to 12 atoms): 11 to 14 s each on 8 vCPUs (AMD EPYC).", "r²SCAN relaxation, in our DFT code, 9 runs (108 to 153 atoms): 71 to 694 s each on 16 vCPUs (AMD EPYC).", "anneals by molecular dynamics, and relaxations with a learned potential, and not DFT (111 atoms): 350 s on one shared H100.", "r²SCAN relaxation, in our DFT code, 8 runs (111 to 153 atoms): 13 to 65 s each on one H200.", "r²SCAN single point, in our DFT code, 10 runs (111 to 153 atoms): 9 to 452 s each on one H200.", "search for the second interface's translation with the learned potential PET-MAD (153 atoms): 52 s on 8 vCPUs (AMD EPYC).", "r²SCAN+rVV10 relaxation of a bulk crystal, in our DFT code (12 atoms): 20 s on 8 vCPUs (AMD EPYC).", "r²SCAN+rVV10 single point, in our DFT code, 4 runs (153 atoms): 154 to 208 s each on one H200.", "PBEsol relaxation of a bulk crystal, in our DFT code (12 atoms): 17 s on 8 vCPUs (AMD EPYC).", "PBEsol single point, in our DFT code, 4 runs (153 atoms): 33 to 99 s each on one H200.", "RPBE relaxation of a bulk crystal, in our DFT code (12 atoms): 17 s on 8 vCPUs (AMD EPYC).", "RPBE single point, in our DFT code, 4 runs (153 atoms): 38 to 86 s each on one H200."]}